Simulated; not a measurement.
{"film": "amorphous In–W–Zn oxide (In:W:Zn = 3:1:2)", "defect": "an oxygen vacancy", "series": "Oxygen vacancies in amorphous In–W–Zn oxide (In:W:Zn = 3:1:2), from site to site", "method": "Plane-wave PAW DFT in our DFT code, at the one k-point (¼, ¼, ¼) and at the film's own fixed lattice. r²SCAN found the structures, with the middle of a smooth cutoff at 330 eV in the searches and then at 540 eV. HSE06, DD-PBE0 and HISS are single points at those structures, at 510 eV. DD-PBE0 has 1/ε∞ = 0.254 of exact exchange, by the film's calculated ε∞, and HISS is a double range-separated hybrid. An even number of electrons was relaxed without spin, and then tested for a lower magnetic state in r²SCAN, but in the hybrids' single points only at saddles with a narrow gap, and where W has about a fifth or more of r²SCAN's highest filled level. \"HSE06, relaxed\" is no single point, but has each structure converged again in HSE06. At each charge DFT relaxed starting structures about the site, and for a full shell that stayed there a learned potential proposed more. The lowest form at the site was taken, which needn't be the lowest in the cell. Where hops were searched, it then settled, step by step, into any lower minimum that it reaches with its electrons kept, either over less than 0.2 eV or, if that minimum is no hop away, by a way no higher than its lowest hop. Values are for the settled form unless they say otherwise. No search was made for single electrons on one or two W ions, which r²SCAN may not hold. A vacancy lies at that O site of the perfect film which is left over when all O are matched to those by the least movement, so it can move while trapped electrons stay on some of the same metals. An ionised one often settles at another site, and its main level then includes that move. Annealing, which wasn't done, would let an ionised one find lower sites and the glass close up further about it, and so raise its levels. Where no other start held two electrons, some moved metals or an O by 1 to 3 Å to make room for them, and how fast such a form arises is unknown. A hop moves an O or H by over 1.5 Å to another site, or changes what an H is bonded to. It keeps any trapped electrons at every minimum and saddle on its way, and in r²SCAN has a barrier back of at least 0.15 eV. Its barrier is r²SCAN's highest saddle over the start, with no zero-point energy or correction for images. Where it has several, those within 0.1 eV of that one were tested too, and some lower ones, as where its prefactor is large. Its rate adds the waiting time over any of them that lengthens the wait by a quarter or more in some method. An untested one may still be the slowest. A rate is along that one way, and counts no time in any minimum but the start. A hop's end may fall further. A single hop may be undone, so these aren't the activation energies of diffusion. Climbing-image nudged elastic bands (NEBs) ran towards the likeliest neighbouring minima. A saddle was sought at each hump, and any that converged was relaxed down both sides, until saddles, or NEBs with no hump, joined the two ends, or a few rounds had run. The lowest hops found are given, with each sort of end in turn. Rates are from harmonic transition-state theory with quantum modes and no thermal expansion, times Skodje and Truhlar's tunnelling factor for a parabolic barrier. A prefactor is one saddle's rate divided by exp(−barrier/kT), so it includes the zero-point energy, which the barrier leaves out. Every method's rate has r²SCAN's prefactor, in which any other mode within 15 cm⁻¹ of zero counts as 15. The modes are the whole cell's, at the lower cutoff. Structures and charges are r²SCAN's. A metal counts as bonded to O and to H within 2.65 and 2.45 Å for In, 2.55 and 2.25 Å for W and 2.5 and 2.25 Å for Zn. A bond to O is broken or made if it passes that by 0.15 Å on both sides. Coordinates are in Å from the O, the vacant site, the H or the middle of two H.", "film's_making": "The film is modelled by 6 cubic and periodic cells of 155 atoms, with no surface and no hydrogen of their own. They're fully oxidised (In at +3, W at +6, Zn at +2), so no cation dopes them, and they have no carriers. A learned potential cooled each from a melt, at 30 K/ps from 1,900 to 700 K, at no pressure. Its cations began mixed at random, and cells so small can't show whether they would separate. r²SCAN relaxed the cells to zero pressure, though a cube keeps a shear stress, mostly of 1 to 2 GPa, and aged them: it put a vacancy (neutral, and +2) or a proton at each O, or a hydride beside each metal atom, relaxed, undid that and relaxed again, and kept forms that were over 0.04 eV lower with no O–O or metal–metal bond. A wider search can still find lower ones. A sputtered or ALD film isn't made so, and its structure may differ.", "known_errors": "A random sample of defects was repeated, across some tens of amorphous oxides of In or Sn with various other cations. At the same structures, 55 r²SCAN barriers differed in VASP by 0.04 eV (root mean square; 5% of their mean). Against the RPA at the same structures, 227 barriers differed by 14% of their mean in r²SCAN, 8% in HSE06, 7% in DD-PBE0 and 18% in HISS (root mean squares). On average r²SCAN's were 7% lower, and HISS's 7% higher. The following tests are of the same methods in amorphous In–Ga–Zn oxides, and not in this film. At 34 sites r²SCAN's search was repeated with twice the effort and another seed. Of their 50 lowest barriers, 37 stayed within 0.05 eV. The rest moved by a median of 24%, and three several-fold, mostly as the defect began in another form. At the full cutoff and with opposite finite differences, 12 hops' r²SCAN prefactors moved by 0.08 of a decade (root mean square; 20%), but the harmonic approximation itself wasn't tested. Converged again in cells eight times as large, in r²SCAN at the lower cutoff, 61 barriers moved by 0.10 eV (root mean square; 12% of their mean), and most where the defect rearranges the film widely. Nine more had saddles whose filled level lay over r²SCAN's conduction edge or within 0.3 eV of it, and at least four of those ionised. Even with their electrons kept at the defect, the nine fell by 25% on average (17% in HSE06 at those structures), and two by over 75%. ", "lab_check": "Nothing that this method gives for defects in this film has been checked against measurements. Against six measured amorphous oxides with Sn or Mg, HSE06's gaps were on average 31% too narrow, and HISS's and DD-PBE0's 12 and 15% off (root mean squares). What follows is of the same method in oxides of In, Ga and Zn alone. We found no measured barrier or rate that is known to be this defect's, so these values are unchecked. Models of films' anneals and transistors' drift that were built on like calculations have missed their tests against measurements.", "cell": {"atoms": "In30 W10 Zn20 O95", "side_Å": 12.61, "film's_density_g/cm³": 6.67}, "site": "cell 3, site 118 (In3Zn), an O that was chosen at random, apart from its cell's others", "charges": [{"charge": "+2", "start": {"vacant_O_site_in_the_perfect_film": {"its_metals_(and_how_many_O_each_has)": "In at 2.07 Å (6 O), Zn at 2.14 Å (5 O), In at 2.24 Å (6 O), In at 2.30 Å (5 O)", "Bader_charge_e": -1.26, "electron's_potential_energy_over_the_mean_at_O_eV": 0.49}}, "search": "12 relaxations at neighbouring places, 24 NEBs and 20 saddles", "hops": [{"hop": "the vacancy moves", "saddles_on_the_way": 1, "film's_change": {"furthest_move": "O by 2.04 Å", "move_over_0.5_Å": "5 O, 1 Zn and 1 In", "bonds_broken": "2 In–O, 1 W–O and 4 Zn–O", "bonds_made": "5 In–O and 3 Zn–O"}, "saddle": {"its_unstable_mode_moves_most": "O", "moving_O's_metals": "Zn at 2.00 Å (4 O), In at 2.11 Å (5 O), W at 2.18 Å (6 O)", "atoms_within_3.5_Å_of_the_moving_O_xyz": "O 0.00 0.00 0.00; Zn 0.95 -1.11 1.37; In -1.05 1.80 -0.31; W 0.80 -1.13 -1.69; O 2.25 0.03 -1.47; O 1.31 -2.35 -0.17; O -0.43 -0.33 -2.65; In 2.33 1.49 0.25; O 0.85 2.75 -0.67; O 2.32 0.08 1.90; O -1.92 -0.32 2.40; O -0.77 -2.78 -1.63; O -0.08 -2.35 2.40", "imaginary_wavenumber_cm⁻¹": 37}, "end": {"metals_about_the_emptied_site": "WZn"}, "end_over_the_start_eV": {"r²SCAN": -0.45, "HSE06": -0.46, "DD-PBE0": -0.46, "HISS": -0.5, "HSE06, relaxed": -0.41}, "barrier_eV": {"r²SCAN": 0.21, "HSE06": 0.19, "DD-PBE0": 0.19, "HISS": 0.17, "HSE06, relaxed": 0.23}, "barrier's_range_across_methods": {"eV": 0.06, "percent_of_their_mean": 28}, "zero-point_change_eV": 0.0, "rates": {"100 °C": {"prefactor_THz": 11.0, "log10_of_the_rate_per_second": {"r²SCAN": 10.2, "HSE06": 10.5, "DD-PBE0": 10.5, "HISS": 10.8, "HSE06, relaxed": 10.0}, "range_in_decades": 0.8}, "250 °C": {"prefactor_THz": 12.0, "log10_of_the_rate_per_second": {"r²SCAN": 11.1, "HSE06": 11.2, "DD-PBE0": 11.3, "HISS": 11.5, "HSE06, relaxed": 10.9}, "range_in_decades": 0.5}, "400 °C": {"prefactor_THz": 13.0, "log10_of_the_rate_per_second": {"r²SCAN": 11.5, "HSE06": 11.7, "DD-PBE0": 11.7, "HISS": 11.8, "HSE06, relaxed": 11.4}, "range_in_decades": 0.4}}}, {"hop": "the vacancy moves", "saddles_on_the_way": 2, "at_the_highest": "a rearrangement on the way", "film's_change": {"furthest_move": "O by 1.83 Å", "move_over_0.5_Å": "21 O, 2 Zn, 4 In and 2 W", "bonds_broken": "8 In–O, 1 W–O and 4 Zn–O", "bonds_made": "9 In–O and 7 Zn–O"}, "saddle": {"its_unstable_mode_moves_most": "O", "moving_O's_metals": "In at 2.12 Å (5 O), In at 2.21 Å (5 O), In at 2.38 Å (6 O)", "atoms_within_3.5_Å_of_the_moving_O_xyz": "O 0.00 0.00 0.00; In -1.76 -0.70 0.94; In -0.06 -0.41 -2.17; In 1.92 -0.76 1.19; O 1.19 1.17 2.04; W 0.18 2.44 0.96; O 0.72 2.56 -0.73; O -1.12 -2.61 0.20; O 2.99 0.84 -0.14; O -2.22 -0.39 -2.32; O -3.07 0.87 0.57; O 1.76 0.59 -2.68; O -1.04 1.85 2.49; O -1.30 -0.70 2.96; O 0.72 -2.39 -2.29", "imaginary_wavenumber_cm⁻¹": 58}, "end": {"metals_about_the_emptied_site": "In2WZn"}, "end_over_the_start_eV": {"r²SCAN": -0.02, "HSE06": 0.13, "DD-PBE0": 0.14, "HISS": 0.37, "HSE06, relaxed": 0.17}, "barrier_eV": {"r²SCAN": 0.52, "HSE06": 0.7, "DD-PBE0": 0.71, "HISS": 0.98, "HSE06, relaxed": 0.74}, "barrier's_range_across_methods": {"eV": 0.46, "percent_of_their_mean": 63}, "zero-point_change_eV": -0.06, "other_saddles_that_slow_it": [{"over_r²SCAN's_highest_eV": {"r²SCAN": -0.09, "HSE06": -0.14, "DD-PBE0": -0.14, "HISS": -0.23}, "imaginary_wavenumber_cm⁻¹": 41, "zero-point_change_eV": -0.05, "prefactor_THz": {"100 °C": 83.0, "250 °C": 74.0, "400 °C": 71.0}}], "rates": {"100 °C": {"prefactor_THz": 170.0, "log10_of_the_rate_per_second": {"r²SCAN": 7.1, "HSE06": 4.8, "DD-PBE0": 4.7, "HISS": 1.0, "HSE06, relaxed": 4.3}, "range_in_decades": 6.1}, "250 °C": {"prefactor_THz": 140.0, "log10_of_the_rate_per_second": {"r²SCAN": 9.0, "HSE06": 7.4, "DD-PBE0": 7.3, "HISS": 4.7, "HSE06, relaxed": 7.0}, "range_in_decades": 4.3}, "400 °C": {"prefactor_THz": 130.0, "log10_of_the_rate_per_second": {"r²SCAN": 10.1, "HSE06": 8.8, "DD-PBE0": 8.8, "HISS": 6.7, "HSE06, relaxed": 8.5}, "range_in_decades": 3.3}}, "notes": ["Its rates count the other saddle given too, while the barrier and the prefactor beside them are those of r²SCAN's highest alone. A height over it is from single points at both saddles, as the search left them, with spin tested only at a narrow gap. Relaxed HSE06 takes HSE06's."]}, {"hop": "the vacancy moves", "saddles_on_the_way": 1, "film's_change": {"furthest_move": "O by 2.52 Å", "move_over_0.5_Å": "11 O, 1 Zn and 1 In", "bonds_broken": "3 In–O, 2 W–O and 3 Zn–O", "bonds_made": "7 In–O and 3 Zn–O"}, "saddle": {"its_unstable_mode_moves_most": "O", "moving_O's_metals": "In at 2.00 Å (5 O), In at 2.09 Å (7 O)", "atoms_within_3.5_Å_of_the_moving_O_xyz": "O 0.00 0.00 0.00; In 1.71 -0.62 0.82; In -2.05 0.38 0.08; O -2.08 -1.65 -0.76; O -1.40 1.92 -1.51; Zn 1.09 -2.10 -1.63; O -1.83 0.27 2.21; O -1.13 2.44 1.08; O 0.68 0.19 2.98; W -0.26 1.69 2.62; O 2.32 1.87 -0.99; O 1.08 -2.22 1.97; O 2.71 -1.19 -1.12; In -0.68 -1.53 2.86; O 0.15 -1.23 -3.10; In -0.68 0.70 -3.23; O 0.05 -3.38 -0.64", "imaginary_wavenumber_cm⁻¹": 112}, "end": {"metals_about_the_emptied_site": "InW2"}, "end_over_the_start_eV": {"r²SCAN": 1.0, "HSE06": 0.99, "DD-PBE0": 0.99, "HISS": 1.13, "HSE06, relaxed": 1.03}, "barrier_eV": {"r²SCAN": 1.26, "HSE06": 1.31, "DD-PBE0": 1.32, "HISS": 1.53}, "barrier's_range_across_methods": {"eV": 0.27, "percent_of_their_mean": 20}, "zero-point_change_eV": 0.0, "rates": {"100 °C": {"prefactor_THz": 7.0, "log10_of_the_rate_per_second": {"r²SCAN": -4.1, "HSE06": -4.9, "DD-PBE0": -5.0, "HISS": -7.8}, "range_in_decades": 3.6}, "250 °C": {"prefactor_THz": 7.8, "log10_of_the_rate_per_second": {"r²SCAN": 0.8, "HSE06": 0.2, "DD-PBE0": 0.2, "HISS": -1.8}, "range_in_decades": 2.6}, "400 °C": {"prefactor_THz": 8.3, "log10_of_the_rate_per_second": {"r²SCAN": 3.5, "HSE06": 3.1, "DD-PBE0": 3.0, "HISS": 1.5}, "range_in_decades": 2.0}}, "notes": ["At the saddle, relaxing in HSE06 led to another structure, with a move of 0.7 Å, so that has no value."]}]}, {"charge": "0", "start": {"vacant_O_site_in_the_perfect_film": {"its_metals_(and_how_many_O_each_has)": "In at 2.07 Å (6 O), Zn at 2.14 Å (5 O), In at 2.24 Å (6 O), In at 2.30 Å (5 O)", "Bader_charge_e": -1.26, "electron's_potential_energy_over_the_mean_at_O_eV": 0.49}, "trapped_electrons": {"of_the_highest_filled_level": "In with 4 O has 31% (and gains 0.88 e), Zn with 4 O has 6% (and gains 0.11 e)", "closest_of_those_metals": "In–Zn at 2.73 Å, against 2.91 in the perfect film"}}, "search": "13 relaxations at neighbouring places, 12 NEBs and 12 saddles", "ionising": "It can give electrons to the conduction band. In r²SCAN the lowest such way found has its top 0.55 eV over the start. That is only an upper bound, and has no rate, since the band lies well over its true edge at this k-point. That way is lower than any hop that was found at this charge, so in r²SCAN it would probably ionise first.", "hops": [{"hop": "the vacancy moves", "saddles_on_the_way": 1, "film's_change": {"furthest_move": "O by 2.52 Å", "move_over_0.5_Å": "2 O and 2 In", "bonds_broken": "2 In–O", "bonds_made": "2 In–O and 1 Zn–O"}, "saddle": {"its_unstable_mode_moves_most": "O", "moving_O's_metals": "In at 2.06 Å (5 O), In at 2.13 Å (5 O), In at 2.18 Å (4 O)", "atoms_within_3.5_Å_of_the_moving_O_xyz": "O 0.00 0.00 0.00; In 0.65 1.74 -0.90; In -1.46 0.29 1.52; In 0.93 -1.73 0.94; Zn 0.39 -0.63 -2.68; O -0.80 -1.94 -1.92; O -2.47 -1.43 0.37; O -0.34 2.18 1.91; O 2.31 2.04 0.29; O 1.91 0.49 -2.40; O -2.67 0.10 -1.87; O 2.94 -1.46 0.28; W -2.57 -1.65 -1.45; O -2.78 1.86 0.88", "imaginary_wavenumber_cm⁻¹": 110}, "end": {"trapped_electrons": {"of_the_highest_filled_level": "In with 3 O has 24% (and gains 0.74 e), In with 5 O has 14% (and gains 0.35 e)", "closest_of_those_metals": "In–In at 2.85 Å, against 3.57 in the perfect film"}, "metals_about_the_emptied_site": "In3"}, "end_over_the_start_eV": {"r²SCAN": -0.13, "HSE06": -0.17, "DD-PBE0": -0.18, "HISS": -0.21, "HSE06, relaxed": -0.15}, "barrier_eV": {"r²SCAN": 0.57, "HSE06": 0.74, "DD-PBE0": 0.79, "HISS": 0.97, "HSE06, relaxed": 0.75}, "barrier's_range_across_methods": {"eV": 0.4, "percent_of_their_mean": 52}, "zero-point_change_eV": -0.04, "rates": {"100 °C": {"prefactor_THz": 24.0, "log10_of_the_rate_per_second": {"HSE06": 3.4, "DD-PBE0": 2.7, "HISS": 0.3, "HSE06, relaxed": 3.2}, "range_in_decades": 3.1}, "250 °C": {"prefactor_THz": 20.0, "log10_of_the_rate_per_second": {"HSE06": 6.2, "DD-PBE0": 5.7, "HISS": 4.0, "HSE06, relaxed": 6.0}, "range_in_decades": 2.2}, "400 °C": {"prefactor_THz": 19.0, "log10_of_the_rate_per_second": {"HSE06": 7.8, "DD-PBE0": 7.3, "HISS": 6.0, "HSE06, relaxed": 7.6}, "range_in_decades": 1.7}}, "notes": ["At the saddle, in r²SCAN, the highest filled level lies over the conduction edge or within 0.3 eV of it, so in a larger cell the band may take its electrons."]}], "notes": ["The search went on past any minimum in which its electrons stayed on the same two metals, or in the same lone pair of a Sn, Sb or Ge, and counted that as its own site."]}], "note_on_the_runs": "A run of rough relaxations has up to four, with the time of all and the steps of the longest.", "run_times": ["rough r²SCAN relaxations of a search, in our DFT code, 7 runs (154 atoms): 282 to 2,979 s each on 4 vCPUs (Intel Xeon).", "rough r²SCAN bands, with their saddles and descents, in our DFT code, 36 runs (154 atoms): 240 to 4,587 s each on 4 vCPUs (AMD EPYC, Intel Xeon).", "r²SCAN saddle search and single point, in our DFT code, 5 runs (154 atoms): 296 to 1,692 s each on 8 vCPUs (Intel Xeon).", "single points in HSE06, DD-PBE0, HISS, with the search for lower states, in our DFT code, 3 runs (154 atoms): 41 to 158 s each on one H100.", "HSE06 saddle search and single point, in our DFT code, 2 runs (154 atoms): 32 to 95 s each on one H100.", "r²SCAN relaxation and single point, in our DFT code, 4 runs (154 atoms): 429 to 971 s each on 8 vCPUs (Intel Xeon).", "single points in HSE06, DD-PBE0, HISS, with the search for lower states, in our DFT code, 5 runs (154 atoms): 615 to 875 s each on 16 vCPUs (AMD EPYC).", "HSE06 relaxation and single point, in our DFT code, 4 runs (154 atoms): 347 to 547 s each on 16 vCPUs (AMD EPYC).", "the whole cell's rough r²SCAN force constants, by finite differences, in our DFT code, 6 runs (154 atoms): 2,514 to 6,926 s each on 16 vCPUs (AMD EPYC, Intel Xeon).", "HSE06 saddle search and single point, in our DFT code, 2 runs (154 atoms): 636 to 3,712 s each on 16 vCPUs (AMD EPYC, Intel Xeon).", "the whole cell's rough r²SCAN force constants, by finite differences, in our DFT code (154 atoms): 173 s on one H100.", "single points in r²SCAN, HSE06, DD-PBE0, HISS, with the search for lower states, in our DFT code, 2 runs (154 atoms): 54 to 69 s each on one H100."]}